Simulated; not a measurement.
{"formula": "CrAsS", "space_group": "Pca2_1", "property": "magnetic ground state among collinear orders", "method": {"name": "r²SCAN", "program": "dft", "known_error": "On insulators without a U in our tests, it told rightly whether a magnet has a net moment or is an antiferromagnet in 124 of 135, missed measured ordered moments by 0.4 μB on average, and gave an order to 9 of 22 that really have none. Its competing phases and elements may have used any of our builds. Put on one zero, their energies agreed within 0.13 meV per atom in nine of ten, but about one magnetic run in fifty ended in another state."}, "notes": ["The moments are spins alone, and a site's is that within a sphere whose radius is about 0.4 of its atom's shortest bond."], "caution": "Some of these results are doubtful; see the notes after them.", "structure": {"cell": {"a": 5.943, "b": 5.96, "c": 5.939}, "sites": [["Cr", "4a", 0.0067, 0.2388, 0], ["As", "4a", 0.1146, 0.6366, 0.111], ["S", "4a", 0.1088, 0.1387, 0.3884]], "relaxed_in": "r²SCAN", "starting_structure": "a guess, made by putting other elements into a known structure and scaling its cell"}, "values": {"magnetic_order": "ferromagnetic", "kind_of_order_is_decided_in_this_method": true, "net_moment_μB_per_formula_unit": 3.0, "magnetisation_T": 0.66, "site_moments_μB": {"Cr": 2.85, "As": -0.11, "S": -0.06}, "list_of_orders": [{"order": "parallel spins", "energy_meV_per_magnetic_atom": 0}, {"order": "spins opposed in all of the Cr–Cr pairs at 4.11 Å, none at 4.15 Å and none at 4.30 Å", "energy_meV_per_magnetic_atom": 39}, {"order": "spins opposed in 1/4 of the Cr–Cr pairs at 4.11 Å, half at 4.15 Å and 1/4 at 4.30 Å", "energy_meV_per_magnetic_atom": 49}, {"order": "spins opposed in none of the Cr–Cr pairs at 4.11 Å, none at 4.15 Å and all at 4.30 Å", "energy_meV_per_magnetic_atom": 61}]}, "ground_state": {"method": "r²SCAN", "program": "dft", "energy_above_hull_meV_per_atom": 55}, "notes_on_the_results": {"notes": ["By their coarse meshes of k-points, the list's energies can be several meV off.", "This is the lowest state found from 17 collinear starts. The list's distances and energies, per Cr, are from rougher runs with fewer k-points, on the structure relaxed from parallel spins. With the two compared states relaxed and with the full k-points, the best other state of short period (spins opposed in half of the pairs at 4.11 Å, half at 4.15 Å and half at 4.30 Å) lies 79 meV per Cr higher. An order that turns over less often, as with two layers up and two down, or unevenly, as with one spin in four, lies closer to parallel spins, at +39 meV per Cr in the rougher runs, but isn't counted as the best other state. At least one more order whose period is longer than the shortest in its direction lies closer too, and isn't counted either. The list leaves out further states, from +69 up.", "Without a U, the gap in r²SCAN of a compound with moments on an open d shell can be several times too narrow."]}}